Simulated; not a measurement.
{"film": "amorphous In–Ga–Zn oxide (In:Ga:Zn = 2:3:1)", "defect": "one added O", "series": "Added O atoms in amorphous In–Ga–Zn oxide (In:Ga:Zn = 2:3:1), from site to site", "method": "Plane-wave PAW DFT in our DFT code, at the one k-point (¼, ¼, ¼) and at the film's own fixed lattice. r²SCAN found the structures, with the middle of a smooth cutoff at 330 eV in the searches and then at 540 eV. HSE06, DD-PBE0 and HISS are single points at those structures, at 510 eV. DD-PBE0 has 1/ε∞ = 0.282 of exact exchange, by the film's calculated ε∞, and HISS is a double range-separated hybrid. An even number of electrons was relaxed without spin, and then tested for a lower magnetic state in r²SCAN, but in the hybrids only at a peroxide's saddles with a narrow gap. \"HSE06, relaxed\" is no single point, but has each structure converged again in HSE06. At each charge DFT relaxed starting structures about the site. Where a first round of those gave a form of the wanted sort, with an even number of electrons, a learned potential proposed more. The lowest form of that sort was taken, which needn't be the lowest in the cell. Where hops were searched, it then settled, step by step, into any lower minimum that it reaches with its charge kept, either over less than 0.2 eV or, if that minimum is no hop away, by a way no higher than its lowest hop. The film wasn't annealed about it. At −2 the added O is an oxide ion like the rest, and is taken to be the one that is left over when all O are matched to the perfect film's sites by the least movement. At 0 two O are bonded, as a peroxide. The first starts lay within about 3.5 Å of the chosen O, and were followed wherever they relaxed to. The charge −1, which has one hole within 4.2 Å of the added O, was searched from their forms. A single hole counts as trapped if two atoms have at least 0.45 of its spin in r²SCAN, by Hirshfeld's moments. r²SCAN tends to spread a hole, and to distort the film too little about it. It may find none where a hybrid would, and the hybrids' single points may bind one too weakly. That, or a missed form, would make the correlation energy U too low. So a hole was also relaxed in HSE06 directly, with the metals pushed back from one O near the defect, and the spin set there. It began from r²SCAN's lowest minimum, or from the form with no hole, and r²SCAN's starts may include its result. In \"HSE06, relaxed\", levels and comparisons between sites take the lower of the two forms, unless that hole went over 4.2 Å away. Where it's over 0.1 eV the lower, those comparisons leave out the other methods' values that involve this charge, as a film's means always do. They leave out those values in every method where HSE06's hole didn't stay at the defect, and r²SCAN's lies over 0.2 eV above one that spread or went elsewhere. A hop moves the defect by over 1.5 Å, or changes which anions are bonded to each other. It keeps its charge all the way, and in r²SCAN has a barrier back of at least 0.15 eV. Ways on which the charge leaves for a band weren't aimed at, and don't count. An oxide ion often moves by pushing on the next, so any O within 3 Å of it may make that move. But where the spare's own place moves no more than 1.5 Å, it's called a rearrangement, and isn't ranked among the ion's hops. A peroxide's paths were searched without spin, so a lower one on which its two holes part would be missed. A hop's barrier is r²SCAN's highest saddle over the start, with no zero-point energy or correction for images. Where it has several, those within 0.1 eV of that one were tested too, and some lower ones, as where its prefactor is large. So was every saddle at which a peroxide's bond is over 1.6 Å long, or shared with a third O, as the hybrids raise those. Its rate adds the waiting time over any of them that lengthens the wait by a quarter or more in some method. An untested one may still be the slowest. A rate is along that one way, and counts no time in any minimum but the start. A hop's end may fall further. A single hop may be undone, so these aren't the activation energies of diffusion. Climbing-image nudged elastic bands (NEBs) ran towards the likeliest neighbouring minima. A saddle was sought at each hump, and any that converged was relaxed down both sides, until saddles, or NEBs with no hump, joined the two ends, or a few rounds had run. The lowest hops found are given, with each sort of end in turn. Rates are from harmonic transition-state theory with quantum modes and no thermal expansion, times Skodje and Truhlar's tunnelling factor for a parabolic barrier. A prefactor is one saddle's rate divided by exp(−barrier/kT), so it includes the zero-point energy, which the barrier leaves out. Every method's rate has r²SCAN's prefactor, in which any other mode within 15 cm⁻¹ of zero counts as 15. The modes are the whole cell's, at the lower cutoff. Structures and charges are r²SCAN's. A way that was still unjoined after a few rounds of NEBs was dropped, unless those put it under every joined hop, in which case more were run. In, Ga and Zn count as bonded to O, F or N within 2.65, 2.35 and 2.5 Å, and to Cl within 0.35 more. Two anions are bonded within 2.1 Å, or 2.3 with Cl. A metal's count of O leaves out an added O₂. Its bond to O is broken or made if it passes that length by 0.15 Å on both sides.", "film's_making": "The film is modelled by 8 cubic, periodic and stoichiometric cells of 174 atoms, with no surface and no hydrogen of their own. A learned potential cooled each from a melt, at 10 K/ps from 1,900 to 700 K, at no pressure. r²SCAN relaxed the cells to zero pressure, though a cube keeps a shear stress of about 1 GPa, and aged them: it put a vacancy (neutral, and +2) or a proton at each O, or a hydride beside each metal atom, relaxed, undid that and relaxed again, and kept any form that was over 0.04 eV lower with no O–O or metal–metal bond. A wider search can still find lower ones. A sputtered or ALD film isn't made so, and its structure may differ.", "known_errors": "At 14 sites of seven such defects in two compositions, r²SCAN's search was repeated with about twice the starts and paths. Two, of F and Cl in an O's place, found lower starts and hadn't ended. Of the others' 14 lowest barriers, eight stayed within 0.05 eV, and six fell, by 3 to 23%, so a lower hop is often missed. Converged again in cells four times as large, in r²SCAN at the lower cutoff, 13 barriers moved by 0.06 eV (root mean square; 4% of their mean), and one of them by about 20%. Another, which moves 26 atoms, didn't converge there. At the same structures, 94 r²SCAN barriers, none of them O₂'s, differed in VASP by 0.05 eV (root mean square; 4% of their mean), and the oxide ion's by 9%. Against the RPA at the same structures, 131 barriers of F, Cl, N₂ and the oxide ion differed by 8% in r²SCAN, 4% in HSE06, 5% in DD-PBE0 and 14% in HISS (root mean squares, over their mean of 1.3 eV). But 31 of a peroxide were on average 5% under the RPA's in r²SCAN, and 28% over it in HSE06, 33% in DD-PBE0 and 55% in HISS. These defects' prefactors weren't tested, and nor was the harmonic approximation.", "lab_check": "We know of no measured barrier or rate that is surely this defect's, so these values are unchecked.", "cell": {"atoms": "In24 Ga36 Zn12 O102", "side_Å": 12.95, "film's_density_g/cm³": 5.81}, "site": "cell 5, site 104, an O that was chosen at random, apart from its cell's others", "charges": [{"charge": "−2", "start": {"it_is": "an oxide ion", "its_anions": [{"atom": "O", "its_metals_(and_how_many_O_each_has)": "Ga at 1.88 Å (4 O), Zn at 1.98 Å (4 O), In at 2.16 Å (6 O), In at 2.26 Å (6 O)", "Bader_charge_e": -1.32}]}, "other_charges'_lowest_forms,_with_electrons_at_the_conduction_edge": {"0": {"away_Å": 5.9, "over_this_start,_with_that_move_but_no_barrier_eV": {"r²SCAN": 2.17, "HSE06": 2.57, "DD-PBE0": 3.45, "HISS": 3.59, "HSE06, relaxed": 2.6}}, "−1": {"away_Å": 0.1, "over_this_start,_with_that_move_but_no_barrier_eV": {"HSE06, relaxed": 2.28}}}, "search": "85 relaxations at neighbouring places, 32 NEBs and 35 saddles, some of which may be the same", "hops": [{"hop": "the spare oxide ion moves on", "the_spare's_place_moves,_whichever_O_takes_it,_by_Å": 4.37, "saddles_on_the_way": 4, "film's_change": {"furthest_move": "O by 2.76 Å", "move_over_0.5_Å": "9 O, 2 Ga, 1 In and 1 Zn", "bonds_broken": "5 In–O and 3 Zn–O", "bonds_made": "4 In–O, 3 Ga–O and 4 Zn–O"}, "saddle": {"its_unstable_mode_moves_most": "O", "moving_O's_metals": "Ga at 1.81 Å (5 O), Ga at 1.87 Å (5 O)", "atoms_within_3.5_Å_of_the_moving_O_xyz": "O 0.00 0.00 0.00; Ga 1.75 0.29 -0.35; Ga -1.66 -0.04 -0.86; Ga -0.29 2.30 0.45; O -1.89 1.17 0.84; O 1.58 1.99 0.48; O -1.10 -1.69 -1.79; O 1.71 -1.87 -1.02; Ga -1.29 0.26 2.44; O 0.33 -0.43 2.90; Zn 0.87 -2.11 1.90; Ga 0.11 -2.83 -1.06; O 2.19 0.60 -2.11; O -2.00 1.22 -2.25; O -0.21 -3.30 0.69; O -0.13 3.24 -1.14; O -3.35 -0.80 -0.45", "imaginary_wavenumber_cm⁻¹": 133}, "end": {"it_is": "an oxide ion", "its_anions": [{"atom": "O", "its_metals_(and_how_many_O_each_has)": "Ga at 1.83 Å (4 O), Zn at 1.94 Å (5 O), Ga at 2.08 Å (5 O)", "Bader_charge_e": -1.3}]}, "end_over_the_start_eV": {"r²SCAN": 0.32, "HSE06": 0.38, "DD-PBE0": 0.41, "HISS": 0.56, "HSE06, relaxed": 0.38}, "barrier_eV": {"r²SCAN": 0.92, "HSE06": 1.06, "DD-PBE0": 1.12, "HISS": 1.38, "HSE06, relaxed": 1.07}, "barrier's_range_across_methods": {"eV": 0.47, "percent_of_their_mean": 42}, "zero-point_change_eV": -0.11, "rates": {"100 °C": {"prefactor_THz": 850.0, "log10_of_the_rate_per_second": {"r²SCAN": 2.5, "HSE06": 0.6, "DD-PBE0": -0.2, "HISS": -3.8, "HSE06, relaxed": 0.5}, "range_in_decades": 6.3}, "250 °C": {"prefactor_THz": 530.0, "log10_of_the_rate_per_second": {"r²SCAN": 5.9, "HSE06": 4.5, "DD-PBE0": 3.9, "HISS": 1.4, "HSE06, relaxed": 4.4}, "range_in_decades": 4.5}, "400 °C": {"prefactor_THz": 430.0, "log10_of_the_rate_per_second": {"r²SCAN": 7.8, "HSE06": 6.7, "DD-PBE0": 6.3, "HISS": 4.3, "HSE06, relaxed": 6.6}, "range_in_decades": 3.5}}, "notes": ["Much of the cell rearranges on the way, so its barrier and prefactor may depend strongly on the cell's size."]}, {"hop": "the spare oxide ion moves on", "the_spare's_place_moves,_whichever_O_takes_it,_by_Å": 4.15, "saddles_on_the_way": 3, "film's_change": {"furthest_move": "In by 1.74 Å", "move_over_0.5_Å": "3 In, 9 O, 2 Zn and 5 Ga", "bonds_broken": "6 In–O, 3 Ga–O and 3 Zn–O", "bonds_made": "5 In–O, 3 Ga–O and 3 Zn–O"}, "saddle": {"its_unstable_mode_moves_most": "O", "moving_O's_metals": "Ga at 1.76 Å (4 O), Zn at 1.82 Å (3 O)", "atoms_within_3.5_Å_of_the_moving_O_xyz": "O 0.00 0.00 0.00; Ga 1.56 -0.53 0.61; Zn -0.48 1.08 -1.38; O 2.23 -1.89 -0.52; O -1.05 -2.48 1.27; O -1.91 2.05 1.09; O 1.51 -1.10 2.36; O 2.98 0.74 0.77; O -0.04 0.33 -3.15; O 1.22 2.93 -0.13; O -0.55 -2.92 -1.63; O -2.26 1.76 -1.80; O -2.28 -1.12 -2.28; Ga -0.60 3.30 0.65; In -2.35 -2.41 -0.67", "imaginary_wavenumber_cm⁻¹": 68}, "end": {"it_is": "an oxide ion", "its_anions": [{"atom": "O", "its_metals_(and_how_many_O_each_has)": "Ga at 1.82 Å (4 O), Ga at 1.95 Å (5 O), Zn at 1.98 Å (5 O)", "Bader_charge_e": -1.31}]}, "end_over_the_start_eV": {"r²SCAN": 0.41, "HSE06": 0.38, "DD-PBE0": 0.37, "HISS": 0.31, "HSE06, relaxed": 0.38}, "barrier_eV": {"r²SCAN": 1.08, "HSE06": 1.22, "DD-PBE0": 1.26, "HISS": 1.43, "HSE06, relaxed": 1.22}, "barrier's_range_across_methods": {"eV": 0.35, "percent_of_their_mean": 29}, "zero-point_change_eV": -0.09, "rates": {"100 °C": {"prefactor_THz": 550.0, "log10_of_the_rate_per_second": {"r²SCAN": 0.2, "HSE06": -1.8, "DD-PBE0": -2.3, "HISS": -4.6, "HSE06, relaxed": -1.7}, "range_in_decades": 4.8}, "250 °C": {"prefactor_THz": 390.0, "log10_of_the_rate_per_second": {"r²SCAN": 4.2, "HSE06": 2.8, "DD-PBE0": 2.4, "HISS": 0.8, "HSE06, relaxed": 2.9}, "range_in_decades": 3.4}, "400 °C": {"prefactor_THz": 340.0, "log10_of_the_rate_per_second": {"r²SCAN": 6.5, "HSE06": 5.4, "DD-PBE0": 5.1, "HISS": 3.8, "HSE06, relaxed": 5.4}, "range_in_decades": 2.6}}, "notes": ["Much of the cell rearranges on the way, so its barrier and prefactor may depend strongly on the cell's size."]}], "barriers_of_the_other_hops_that_were_found,_in_r²SCAN_at_the_lower_cutoff_eV": [1.08, 1.45, 1.69, 1.88, 2.09], "notes": ["While its hops were searched, it settled 0.46 eV under the first search's lowest form, in r²SCAN, and they start from there."]}, {"charge": "0", "start": {"it_is": "a peroxide ion", "bonds": ["O–O at 1.468 Å"], "its_anions": [{"atom": "O", "its_metals_(and_how_many_O_each_has)": "In at 2.13 Å (6 O), In at 2.19 Å (6 O)", "Bader_charge_e": -0.7}, {"atom": "O", "its_metals_(and_how_many_O_each_has)": "Ga at 2.00 Å (5 O), Zn at 2.01 Å (5 O)", "Bader_charge_e": -0.7}]}, "other_charges'_lowest_forms,_with_electrons_at_the_conduction_edge": {"−1": {"away_Å": 5.8, "over_this_start,_with_that_move_but_no_barrier_eV": {"HSE06, relaxed": -0.32}}, "−2": {"away_Å": 5.9, "over_this_start,_with_that_move_but_no_barrier_eV": {"r²SCAN": -2.17, "HSE06": -2.57, "DD-PBE0": -3.45, "HISS": -3.59, "HSE06, relaxed": -2.6}}}, "search": "36 relaxations at neighbouring places, 15 NEBs and 22 saddles, some of which may be the same", "hops": [{"hop": "the O–O bond passes to another pair of O", "saddles_on_the_way": 3, "film's_change": {"furthest_move": "O by 3.03 Å", "move_over_0.5_Å": "2 O", "bonds_broken": "2 In–O and 1 Zn–O", "bonds_made": "3 In–O"}, "saddle": {"its_unstable_mode_moves_most": "O", "bonds": ["O–O at 1.911 Å", "O–O at 1.948 Å"], "its_anions": [{"atom": "O", "its_metals_(and_how_many_O_each_has)": "Ga at 1.89 Å (6 O), Zn at 1.98 Å (4 O), In at 2.22 Å (8 O)", "Bader_charge_e": -1.01}, {"atom": "O", "its_metals_(and_how_many_O_each_has)": "Ga at 1.95 Å (5 O), Zn at 2.19 Å (5 O), In at 2.20 Å (6 O), In at 2.48 Å (6 O)", "Bader_charge_e": -1.07}, {"atom": "O", "its_metals_(and_how_many_O_each_has)": "Ga at 2.12 Å (6 O), In at 2.23 Å (8 O)", "Bader_charge_e": -0.68}], "moving_O's_metals": "Ga at 2.12 Å (6 O), In at 2.23 Å (8 O)", "atoms_within_3.5_Å_of_the_moving_O_xyz": "O 0.00 0.00 0.00; O -1.40 -1.00 -0.83; O 1.47 1.15 0.55; Ga -0.32 -0.10 -2.09; In -0.59 -1.88 1.04; Ga 0.38 2.56 -0.24; O 1.53 -0.65 -2.02; O -0.18 1.96 -1.96; O -0.72 2.39 1.28; Zn 1.91 -1.97 -0.65; O 0.00 -0.70 2.75; Zn -2.94 0.04 -0.14; In 0.63 1.35 2.57; Zn 2.52 1.01 -1.37; O 2.04 -1.87 1.33; O -2.59 -0.75 1.65; O 0.38 -3.34 -0.39", "imaginary_wavenumber_cm⁻¹": 301}, "end": {"it_is": "a peroxide ion", "bonds": ["O–O at 1.485 Å"], "its_anions": [{"atom": "O", "its_metals_(and_how_many_O_each_has)": "Ga at 1.86 Å (5 O), Zn at 1.99 Å (4 O)", "Bader_charge_e": -0.75}, {"atom": "O", "its_metals_(and_how_many_O_each_has)": "In at 2.05 Å (6 O), Zn at 2.42 Å (5 O)", "Bader_charge_e": -0.64}]}, "end_over_the_start_eV": {"r²SCAN": 0.77, "HSE06": 0.73, "DD-PBE0": 0.73, "HISS": 0.75, "HSE06, relaxed": 0.73}, "barrier_eV": {"r²SCAN": 1.38, "HSE06": 1.8, "DD-PBE0": 1.89, "HISS": 2.22, "HSE06, relaxed": 1.8}, "barrier's_range_across_methods": {"eV": 0.84, "percent_of_their_mean": 46}, "zero-point_change_eV": -0.08, "other_saddles_that_slow_it": [{"over_r²SCAN's_highest_eV": {"r²SCAN": -0.03, "HSE06": -0.34, "DD-PBE0": -0.4, "HISS": -0.64}, "imaginary_wavenumber_cm⁻¹": 175, "zero-point_change_eV": -0.04, "prefactor_THz": {"100 °C": 42.0, "250 °C": 36.0, "400 °C": 34.0}}], "rates": {"100 °C": {"prefactor_THz": 120.0, "log10_of_the_rate_per_second": {"r²SCAN": -4.9, "HSE06": -10.2, "DD-PBE0": -11.4, "HISS": -15.9, "HSE06, relaxed": -10.2}, "range_in_decades": 10.9}, "250 °C": {"prefactor_THz": 88.0, "log10_of_the_rate_per_second": {"r²SCAN": 0.3, "HSE06": -3.4, "DD-PBE0": -4.3, "HISS": -7.4, "HSE06, relaxed": -3.4}, "range_in_decades": 7.7}, "400 °C": {"prefactor_THz": 76.0, "log10_of_the_rate_per_second": {"r²SCAN": 3.2, "HSE06": 0.4, "DD-PBE0": -0.3, "HISS": -2.7, "HSE06, relaxed": 0.4}, "range_in_decades": 5.9}}, "notes": ["Its rates count the other saddle given too, while the barrier and the prefactor beside them are those of r²SCAN's highest alone. A height over it is from single points at both saddles, as the search left them, with spin tested only at a narrow gap. Relaxed HSE06 takes HSE06's."]}], "barriers_of_the_other_hops_that_were_found,_in_r²SCAN_at_the_lower_cutoff_eV": [1.48, 1.56, 1.76, 1.88, 2.07, 2.53], "notes": ["In r²SCAN, HSE06, DD-PBE0, HISS and relaxed HSE06, another charge's lowest form lies under the top of every hop that was found, so it may sooner change its charge in a film that has free electrons. Doing so in place may take more."]}], "note_on_the_runs": "A run of rough relaxations has up to four, with the time of all and the steps of the longest.", "run_times": ["rough r²SCAN relaxations of a search, in our DFT code, 33 runs (175 atoms): 242 to 2,227 s each on 4 vCPUs (AMD EPYC, AMD EPYC 9755, Intel Xeon).", "rough r²SCAN bands, with their saddles and descents, in our DFT code, 47 runs (175 atoms): 159 to 4,324 s each on 4 vCPUs (AMD EPYC, AMD EPYC 9755, Intel Xeon).", "r²SCAN saddle search and single point, in our DFT code, 3 runs (175 atoms): 354 to 502 s each on 8 vCPUs (AMD EPYC 9755).", "single points in HSE06, DD-PBE0, HISS, with the search for lower states, in our DFT code, 6 runs (175 atoms): 39 to 56 s each on one H100.", "HSE06 saddle search and single point, in our DFT code, 3 runs (175 atoms): 34 to 41 s each on one H100.", "r²SCAN relaxation and single point, in our DFT code, 3 runs (175 atoms): 256 to 311 s each on 8 vCPUs (AMD EPYC 9755).", "HSE06 relaxation and single point, in our DFT code, 3 runs (175 atoms): 22 to 28 s each on one H100.", "the whole cell's rough r²SCAN force constants, by finite differences, in our DFT code, 6 runs (175 atoms): 203 to 253 s each on one H100.", "single points in r²SCAN, HSE06, DD-PBE0, HISS, with the search for lower states, in our DFT code, 2 runs (175 atoms): 43 to 44 s each on one H100."]}